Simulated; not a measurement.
{"property": "how strain changes a point defect's energies", "host": "polar Hf0.5Zr0.5O2 with its cations ordered", "formula": "HfZrO4", "defect": "C on a site of O paired with C on a site of O", "symbol": "C_O–C_O", "method": "Plane-wave PAW DFT, in a supercell of 144 sites with one k-point away from Γ, Gaussian smearing of 0.01 eV and no symmetry, at 0 K and without vibrations, dispersion or spin–orbit coupling. Each charge starts from its own lowest site, structure and spin, which a search of many sites, rebonded shapes and random moves had found in r²SCAN and HSE06, without strain and with an older build. HSE06 relaxed the atoms to 0.005 eV/Å without strain, and to 0.01 at each strain of the series. DD-r²SCAN and r²SCAN each moved the atoms again, without strain. Each method has its own lattice and elastic constants, and its cutoff's middle is 510 eV in HSE06, 570 eV in DD-r²SCAN and 570 eV in r²SCAN. DD-r²SCAN is a dielectric-dependent global hybrid on r²SCAN, whose 20.5% of exact exchange is the inverse of r²SCAN's optical permittivity. Each relaxed cell was searched for lower electronic states. A strained one starts from the unstrained structure and magnetic order, so another form may come lower under strain. Dipoles come from the stress less the perfect supercell's, averaged over the defect's own symmetry. Charged formation energies have Kumagai and Oba's correction, with r²SCAN's static permittivity and its slope in the strain. Their dipoles take the band edge's own slope, in place of the program's estimated offset.", "known_error": "Against measurements, and as a share of their mean size, HSE06 missed the volumes of 12 dopants in Si, Ge, GaAs and diamond by 20% on average, the pressure shifts of 16 levels in Si, Ge, GaAs and InP by 19%, and the traceless dipoles of 6 defects in Si and diamond by 26%, with every clear sign right. Most of those levels' shifts are largely the band's own. No other host was checked, and so no oxide or nitride.", "definitions": "Strain and stress are positive in tension. The conventional cell's a lies along x and its b in the plane of x and y, and tensors are listed as xx, yy, zz, yz, xz and xy. The elastic dipole is minus the formation energy's slope in the strain, with the atoms' chemical potentials fixed. The relaxation volume is that energy's slope in the pressure, where 1 Å³ is 6.24 meV/GPa. It's the crystal's change of volume at a fixed number of sites. An atom's listed neighbours are only its nearest, and may leave out bonds that are over about a tenth longer. A charged defect's values depend on where its electrons go, and have the Fermi level tied to the valence band's top unless they name the conduction band. Where a strain splits either edge, dipoles and slopes take its mean, while the series takes the highest valence state and the lowest conduction one. Under biaxial strain the crystal is a film on the named plane with a free face, and under uniaxial stress a bar along the named direction with free sides, both by linear elasticity. The values hold only for the printed form and its copies under the host's symmetry. Any form on an unlike site or along an unlike bond wasn't strained, though it can lie close in energy and have slopes of the other sign.", "notes": ["By the search it can also take the charge -4, +4, +6 and +8, at which it wasn't strained."], "host_crystal": {"space_group": "Pc", "a_b_c_Å": {"HSE06": [5.256, 5.046, 5.072], "DD-r²SCAN": [5.242, 5.034, 5.059], "r²SCAN": [5.265, 5.051, 5.078]}, "β_in_HSE06_degrees": 90.2, "volume_per_atom_Å3": {"HSE06": 11.21, "DD-r²SCAN": 11.13, "r²SCAN": 11.25}, "bulk_modulus_GPa": {"HSE06": 215, "DD-r²SCAN": 227, "r²SCAN": 214}, "elastic_constants_in_HSE06_GPa": {"C11": 370, "C12": 141, "C13": 105, "C22": 415, "C23": 132, "C25": 3, "C33": 406, "C35": 3, "C44": 95, "C46": -2, "C55": 88, "C66": 130}, "band_gap_eV": {"HSE06": 5.63, "DD-r²SCAN": 6.36, "r²SCAN": 4.47}, "gap_under_pressure_meV_per_GPa": {"HSE06": 10.9, "DD-r²SCAN": 13.5, "r²SCAN": 13.0}, "dipole_to_add_per_unit_charge_for_the_conduction_band_in_HSE06_eV": [-0.3, 3.6, 4.3, 0.0, 0.6, 0.0]}, "states": [{"charge": 2, "net_spin_μB": 0, "structure_in_HSE06": {"point_group_within_0.1_Å": "1", "in_words": "One C lies between the sites, with 1 C at 1.24 Å and 1 Hf at 2.31 Å. One C has 1 C at 1.24 Å and 1 Hf at 2.29 Å, and lies 0.45 Å from a site of O, which in the perfect crystal has 3 neighbours at a mean 2.11 Å. A site of O, which in the perfect crystal has 3 neighbours at a mean 2.11 Å, is empty, with 1 Hf at 2.21 Å, 1 Zr at 2.29 Å and 1 Hf at 2.46 Å from its middle. The host's other largest moves are Hf by 0.44 Å.", "nearest_atoms_Å": ["C 0.08 -0.16 0.00", "C -1.15 -0.29 0.09", "Hf 2.03 -1.39 0.66", "Hf -0.72 1.83 0.86", "Zr 1.68 1.52 -2.02"]}, "Bader_charges_and_volumes_in_HSE06": "C -0.71 e and 12.6 Å³; C -0.67 e and 11.8 Å³; the perfect host's Hf +2.78 e and 9.7 Å³; the perfect host's O -1.38 e and 11.9 Å³; the perfect host's Zr +2.74 e and 9.8 Å³", "elastic_dipole_eV": {"HSE06": [5.9, 11.7, 13.4, 6.1, -4.2, -2.8], "DD-r²SCAN": [6.1, 12.2, 13.7, 6.5, -4.2, -3.0], "r²SCAN": [5.7, 11.7, 13.0, 6.1, -4.1, -2.9]}, "relaxation_volume_Å3": {"HSE06": 7.6, "DD-r²SCAN": 7.5, "r²SCAN": 7.5}, "relaxation_volume_with_the_Fermi_level_at_the_conduction_band_Å3": {"HSE06": 11.1, "DD-r²SCAN": 11.8, "r²SCAN": 11.7}, "slopes_of_the_formation_energy": {"meV_per_%_of_biaxial_strain": {"(0 0 1)": {"HSE06": -98, "DD-r²SCAN": -101, "r²SCAN": -96}}, "meV_per_%_of_strain_under_uniaxial_stress": {"[1 0 0]": {"HSE06": -3, "DD-r²SCAN": 0, "r²SCAN": 2}}}}, {"charge": 0, "net_spin_μB": 0, "structure_in_HSE06": {"point_group_within_0.1_Å": "1", "in_words": "One C has 1 C at 1.36 Å and 2 Zr at 2.18 to 2.21 Å, and lies 0.75 Å from a site of O, which in the perfect crystal has 4 neighbours at a mean 2.19 Å. One C has 1 C at 1.36 Å, 2 Zr at 2.17 to 2.20 Å and 1 Hf at 2.33 Å, and lies 0.49 Å from a site of O, which in the perfect crystal has 4 neighbours at a mean 2.19 Å. The host's other largest moves are Zr by 0.39 Å.", "nearest_atoms_Å": ["C 0.11 0.08 -0.67", "C -0.12 -0.07 0.66", "Zr -1.73 1.13 -0.14", "Zr 1.37 -1.58 0.07", "Hf -1.19 -1.33 2.29"]}, "Bader_charges_and_volumes_in_HSE06": "C -1.00 e and 12.3 Å³; C -1.13 e and 11.9 Å³", "elastic_dipole_eV": {"HSE06": [17.4, 16.2, -3.1, 4.2, 1.8, -6.0], "DD-r²SCAN": [18.4, 17.1, -3.1, 4.3, 1.7, -6.2], "r²SCAN": [17.2, 16.3, -3.3, 4.3, 1.8, -6.1]}, "relaxation_volume_Å3": {"HSE06": 7.5, "DD-r²SCAN": 7.4, "r²SCAN": 7.3}, "slopes_of_the_formation_energy": {"meV_per_%_of_biaxial_strain": {"(0 0 1)": {"HSE06": -353, "DD-r²SCAN": -374, "r²SCAN": -355}}, "meV_per_%_of_strain_under_uniaxial_stress": {"[1 0 0]": {"HSE06": -132, "DD-r²SCAN": -138, "r²SCAN": -130}}}}, {"charge": -2, "net_spin_μB": 0, "structure_in_HSE06": {"point_group_within_0.1_Å": "1", "in_words": "One C has 1 C at 1.51 Å, 2 Hf at 2.14 to 2.23 Å and 2 Zr at 2.15 to 2.29 Å, and lies 0.53 Å from a site of O, which in the perfect crystal has 4 neighbours at a mean 2.19 Å. One C has 1 C at 1.51 Å, 2 Zr at 2.15 to 2.19 Å and 1 Hf at 2.24 Å, and lies 0.63 Å from a site of O, which in the perfect crystal has 3 neighbours at a mean 2.10 Å. The host's other largest moves are Zr by 0.38 Å and Zr by 0.34 Å.", "nearest_atoms_Å": ["C 0.33 0.61 -0.30", "C -0.32 -0.62 0.29", "Zr -1.09 -2.55 0.83", "Hf -0.92 -0.23 -1.83", "Zr 1.72 -0.34 1.02", "Hf 1.66 1.95 -1.51", "Zr -1.16 1.94 0.82"]}, "Bader_charges_and_volumes_in_HSE06": "C -1.48 e and 12.3 Å³; C -1.39 e and 13.3 Å³", "elastic_dipole_eV": {"HSE06": [7.7, 3.4, 15.7, 4.8, 5.9, -2.4], "DD-r²SCAN": [8.7, 4.0, 16.8, 5.1, 6.1, -2.6], "r²SCAN": [7.9, 3.8, 16.2, 4.9, 5.8, -2.5]}, "relaxation_volume_Å3": {"HSE06": 6.8, "DD-r²SCAN": 7.1, "r²SCAN": 7.1}, "relaxation_volume_with_the_Fermi_level_at_the_conduction_band_Å3": {"HSE06": 3.3, "DD-r²SCAN": 2.8, "r²SCAN": 3.0}, "slopes_of_the_formation_energy": {"meV_per_%_of_biaxial_strain": {"(0 0 1)": {"HSE06": -18, "DD-r²SCAN": -26, "r²SCAN": -20}}, "meV_per_%_of_strain_under_uniaxial_stress": {"[1 0 0]": {"HSE06": -42, "DD-r²SCAN": -47, "r²SCAN": -42}}}}], "levels": [{"transition": "(+2/0)", "notes": ["These charges' lowest forms are different centres, on unlike sites, along unlike axes or with their parts exchanged. So this level and its shifts hold only if the defect can move from one to the other."], "above_the_valence_band_eV": {"HSE06": 3.39, "DD-r²SCAN": 3.8, "r²SCAN": 2.63}, "growth_of_its_distance_from_the_valence_band_meV_per_GPa": {"HSE06": 0, "DD-r²SCAN": 0, "r²SCAN": -1}, "growth_of_its_distance_from_the_conduction_band_meV_per_GPa": {"HSE06": 11, "DD-r²SCAN": 14, "r²SCAN": 14}}, {"transition": "(0/-2)", "notes": ["These charges' lowest forms are different centres, on unlike sites, along unlike axes or with their parts exchanged. So this level and its shifts hold only if the defect can move from one to the other."], "above_the_valence_band_eV": {"HSE06": 4.08, "DD-r²SCAN": 4.46, "r²SCAN": 3.26}, "growth_of_its_distance_from_the_valence_band_meV_per_GPa": {"HSE06": -2, "DD-r²SCAN": -1, "r²SCAN": -1}, "growth_of_its_distance_from_the_conduction_band_meV_per_GPa": {"HSE06": 13, "DD-r²SCAN": 14, "r²SCAN": 14}}], "agreement_of_the_methods": "Each of the defect's volumes and slopes has 3 methods. Of the 12 that aren't close to zero, they agree on every sign, and their range is a median 6% of the largest size. They agree on the order of the charges' volumes.", "series_in_HSE06": {"hydrostatic_pressure": {"volume_change_%": [-1.5, 0.0, 1.5], "pressure_GPa": [3.38, 0.0, -3.06], "band_gap_eV": [5.668, 5.627, 5.598], "charge_+2": {"change_in_formation_energy_meV": [148, 0, -158], "the_same_at_the_conduction_band_meV": [231, 0, -215], "mean_distance_from_C_to_its_1_nearest_C_Å": [1.242, 1.243, 1.244]}, "charge_0": {"change_in_formation_energy_meV": [150, 0, -151], "mean_distance_from_C_to_its_1_nearest_C_Å": [1.357, 1.357, 1.358]}, "charge_-2": {"change_in_formation_energy_meV": [145, 0, -131], "mean_distance_from_C_to_its_1_nearest_C_Å": [1.513, 1.514, 1.514]}, "(+2/0)_between_different_centres_above_the_valence_band_eV": [3.387, 3.387, 3.39], "(0/-2)_between_different_centres_above_the_valence_band_eV": [4.077, 4.079, 4.089]}, "biaxial_strain_on_(0 0 1)": {"strain_%": [-2.0, -1.0, 0.0, 1.0, 2.0], "stress_GPa": [-10.21, -4.89, 0.0, 4.36, 8.01], "volume_change_per_unit_strain": 1.42, "band_gap_eV": [5.648, 5.638, 5.627, 5.625, 5.643], "rise_of_the_valence_top_beyond_its_mean_slope_meV": [0, -1, 0, -4, -19], "charge_+2": {"change_in_formation_energy_meV": [199, 97, 0, -99, -207], "the_same_at_the_conduction_band_meV": [242, 120, 0, -102, -174], "mean_distance_from_C_to_its_1_nearest_C_Å": [1.241, 1.242, 1.243, 1.244, 1.246]}, "charge_0": {"change_in_formation_energy_meV": [700, 352, 0, -354, -706], "mean_distance_from_C_to_its_1_nearest_C_Å": [1.362, 1.36, 1.357, 1.353, 1.349]}, "charge_-2": {"change_in_formation_energy_meV": [22, 19, 0, -20, -34], "mean_distance_from_C_to_its_1_nearest_C_Å": [1.507, 1.51, 1.514, 1.515, 1.513]}, "(+2/0)_between_different_centres_above_the_valence_band_eV": [3.637, 3.515, 3.387, 3.259, 3.137], "(0/-2)_between_different_centres_above_the_valence_band_eV": [3.74, 3.912, 4.079, 4.246, 4.416]}, "uniaxial_stress_along_[1 0 0]": {"strain_%": [-1.0, 0.0, 1.0], "stress_GPa": [-3.24, 0.0, 2.98], "volume_change_per_unit_strain": 0.55, "band_gap_eV": [5.607, 5.627, 5.648], "charge_+2": {"change_in_formation_energy_meV": [3, 0, -1], "the_same_at_the_conduction_band_meV": [-36, 0, 42], "mean_distance_from_C_to_its_1_nearest_C_Å": [1.242, 1.243, 1.244]}, "charge_0": {"change_in_formation_energy_meV": [129, 0, -134], "mean_distance_from_C_to_its_1_nearest_C_Å": [1.357, 1.357, 1.357]}, "charge_-2": {"change_in_formation_energy_meV": [42, 0, -41], "mean_distance_from_C_to_its_1_nearest_C_Å": [1.514, 1.514, 1.513]}, "(+2/0)_between_different_centres_above_the_valence_band_eV": [3.45, 3.387, 3.32], "(0/-2)_between_different_centres_above_the_valence_band_eV": [4.036, 4.079, 4.126]}}, "run_times": ["HSE06 relaxation and search for lower states of the perfect supercell, in the DFT code (144 atoms): 38 s on one H100.", "HSE06 relaxation and search for lower states, in the DFT code, 3 runs (144 atoms): 1,369 to 2,520 s each on 16 vCPUs (AMD EPYC, Intel Xeon).", "HSE06 relaxations and searches for lower states under strain of the perfect supercell, in the DFT code, 2 runs (144 atoms): 71 to 140 s each on one H200.", "HSE06 relaxations and searches for lower states under strain of the perfect supercell, in the DFT code (144 atoms): 72 s on one H100.", "HSE06 relaxations and searches for lower states under strain, in the DFT code, 3 runs (144 atoms): 7,441 to 22,150 s each on 16 vCPUs (AMD EPYC 9R45, Intel Xeon).", "DD-r²SCAN relaxation and search for lower states of the perfect supercell, in the DFT code (144 atoms): 51 s on one H100.", "DD-r²SCAN relaxation and search for lower states, in the DFT code, 3 runs (144 atoms): 50 to 54 s each on one H100.", "r²SCAN relaxation and search for lower states of the perfect supercell, in the DFT code (144 atoms): 185 s on 8 vCPUs (AMD EPYC).", "r²SCAN relaxation and search for lower states, in the DFT code, 3 runs (144 atoms): 386 to 654 s each on 8 vCPUs (AMD EPYC 9755)."]}